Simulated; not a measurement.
{"property": "nucleation of a metal on a surface: a small cluster, flat against heaped", "metal": "Rh", "atoms": 5, "substrate": "bare β-Si₃N₄(0001)", "series": ["Rh clusters on bare β-Si₃N₄(0001), by the number of atoms", "Clusters of 5 atoms on bare β-Si₃N₄(0001), by the metal", "Clusters of 5 Rh atoms, by the substrate"], "slab": "The slab was cut from the bulk crystal, with five atomic planes. Its lowest layers are held at the bulk's places, and their cut bonds are capped with H. Its top was annealed with the learned potential PET-MAD-S 1.6, and r²SCAN+rVV10 then chose among several forms. Its cell has 123 atoms. This is the cleaved face, whose threefold Si and twofold N atoms have states in the gap. The crystal's own narrow channels run straight through the slab, to its held back. So a structure in which the slab's atoms have moved far can count some of that gain as binding.", "method": "Plane-wave PAW DFT, with a dipole correction, a 2×2 k-mesh and 0.03 eV of Gaussian smearing, from which the energies are extrapolated to none. r²SCAN+rVV10 (cutoff 510 eV) chose the structures. PBEsol (510 eV) and rev-vdW-DF2 (510 eV) relaxed those again wherever they give a value, with no wider search. All are on r²SCAN+rVV10's lattice. In the DFT code each final energy had a search for lower electronic states with collinear spins, which doesn't try every magnetic order. There is no spin–orbit, zero-point or thermal term, and no vibrations were calculated. The free atom is in each method's lowest state, which needn't be the real atom's.", "search": "The learned potentials PET-MAD-S v1.6.0 and PET-OMat-S v1.0.0 (with D3) and a third one relaxed 510 random, grown and altered starts, and any that split or came within 4.3 Å of its periodic image was dropped. r²SCAN+rVV10 at 450 eV on a 1×1 k-mesh shifted off Γ began to relax 23 of their low structures, and went on with 5, of which 2 had the full settings. A potential also chose some of the relaxations' steps, but every structure here ends on DFT's own forces (at most 0.06 eV/Å, or 0.08 in the other relaxed methods).", "definitions": "A cluster is heaped if an atom sits on top of others, or stands over 1.2 Å above one and clearly further from the slab, so an upright one counts. Any other is called flat, and can be tilted, puckered or even three-dimensional. Either may be a saddle. One under which a bond of the slab has parted counts apart, as reacted. Reactions, alloying and defects weren't searched for. But for their difference, the energies are of the lower of flat and heaped, and a positive binding is a gain.", "known_errors": "This method missed our own marks against measurements. In r²SCAN+rVV10, dimers' binding on metals had a median error of 47% (0.09 eV; always guessing the measured median gives 34%), too strong in 6 of 14, with the right sign in 10 of 11 changes over 0.1 eV. Lone atoms' binding, nearly all on metals, had a median error of 26% (0.53 eV; always guessing the measured median gives 15%), too strong in 21 of 26, with the right sign in 48 of 62 changes over 0.1 eV. Whether the flat cluster of six is the lower gave the observed wetting in 50 of 59 pairs, and wrongly said 'wets' in 9 and 'does not wet' in 0, while guessing that metals alone are wetted gets 50. No nitride, silica or passivated face was among these. A search of twice the effort from another seed, on 25 random pairs of this sort, ended over 0.1 eV lower for 8 of 129 structures and as much higher for 1 (by at most 1.2 eV, or 11% of that one's binding against free atoms). It found 6 forms that the first hadn't, and missed 3. With a denser mesh (and a metal one layer thicker) or a wider sheet, the binding per atom of 12 clusters of four against free atoms moved by at most 0.09 eV (2%). Heaped less flat moved by at most 0.11 eV (10% of its mean size), but for one case whose new search missed the lowest heap, by 2.0 eV.", "doubts": ["Some of these results are doubtful; see the notes after them."], "note": "Its flat form's atoms differ in height by 0.9 Å, so that form isn't a level layer.", "energies_eV": {"heaped less flat, for the whole cluster (positive if flat is lower)": {"r²SCAN+rVV10": 0.87, "PBEsol": 1.02}, "binding per atom, against lone adatoms": {"r²SCAN+rVV10": 0.11, "PBEsol": 0.07}, "binding of the last atom, against a lone adatom": {"r²SCAN+rVV10": 0.11, "PBEsol": 0.23}, "energy per atom over the bulk metal": {"r²SCAN+rVV10": 0.64, "PBEsol": 0.73}, "binding per atom, against free atoms": {"r²SCAN+rVV10": 5.15, "PBEsol": 5.95}, "binding against two clusters, of 3 and 2 atoms": {"r²SCAN+rVV10": -0.53, "PBEsol": -0.33}}, "agreement_on_the_sign": {"heaped less flat, for the whole cluster (positive if flat is lower)": "all 2 methods agree", "binding per atom, against lone adatoms": "all 2 methods agree"}, "changes_of_form": ["In rev-vdW-DF2 the flat cluster fell apart."], "structures_in_r²SCAN+rVV10": {"surface_cell_ang": [[13.16, 0.0], [-6.58, 11.4]], "flat": {"shape": "planar", "raised_atoms": 0, "distances_between_neighbours_ang": [2.49, 2.57, 2.87, 3.2], "each_atom's_nearest_in_the_slab_ang": ["N 2.04", "N 1.99", "N 2.09, N 2.28, Si 2.31", "N 2.00, N 2.26", "N 1.97"], "heights_over_the_clean_slab's_highest_atom_but_H_ang": [1.04, 1.21, 0.79, 0.29, 1.2], "largest_move_of_a_slab_atom_but_H_ang": 0.47, "bader_charge_e": -0.12, "atoms'_Hirshfeld_moments_muB": [1.1, 0.5, 0.8, -0.2, 0.5], "moment_of_the_cell_muB": 3.0, "highest_filled_and_lowest_empty_level_on_the_mesh_from_the_vacuum_eV": [-5.0, -4.52], "binding_within_the_cluster_lifted_off_and_frozen_eV": 6.89, "binding_of_that_frozen_cluster_to_the_slab_eV": 18.85, "distance_to_its_periodic_image_ang": 6.7, "atoms_from_its_middle_ang": ["Rh 1.23 2.32 0.13", "Rh 1.12 -0.17 0.31", "Rh -1.73 -1.56 -0.12", "Rh -4.39 -2.50 -0.62", "Rh 3.77 1.91 0.30"], "nearest_slab_atoms_ang": ["N 4.06 0.59 -1.14", "N -0.28 -0.10 -1.10", "N -2.59 -3.10 -1.22", "N 1.65 3.87 -1.12", "N -6.40 -3.39 -1.16", "Si 3.34 3.65 -1.10", "Si -3.18 -0.12 -1.20", "Si 2.91 -0.67 -1.09", "Si -3.54 -4.60 -1.10", "Si -0.67 1.66 -1.08", "N -4.85 -0.19 -1.16", "Si -2.02 -2.39 -2.71", "N -2.62 -0.79 -2.73", "N -4.44 -4.75 -2.61", "N -0.31 -2.32 -2.66", "Si 4.61 1.38 -2.57", "Si 0.35 -0.74 -2.63", "N 3.89 2.97 -2.62", "N -0.32 2.52 -2.59", "N 2.08 -0.83 -2.62", "Si 0.69 3.96 -2.54", "Si -7.48 -2.16 -1.41", "Si -6.15 -4.43 -2.54", "N -2.47 1.50 -0.91"]}, "heaped": {"shape": "three-dimensional", "raised_atoms": 1, "distances_between_neighbours_ang": [2.38, 2.39, 2.4, 2.74], "each_atom's_nearest_in_the_slab_ang": ["N 2.13, N 2.19, N 2.43", "N 1.97", "N 1.98, Si 2.25", "N 1.98, Si 2.26", "Si 3.06, N 3.07, N 3.10, Si 3.13, Si 3.22, N 3.23"], "heights_over_the_clean_slab's_highest_atom_but_H_ang": [0.5, 1.2, 1.12, 1.14, 1.73], "largest_move_of_a_slab_atom_but_H_ang": 0.45, "bader_charge_e": -0.45, "atoms'_Hirshfeld_moments_muB": [0.9, 0.1, 0.1, 0.0, -0.5], "moment_of_the_cell_muB": 1.0, "highest_filled_and_lowest_empty_level_on_the_mesh_from_the_vacuum_eV": [-4.7, -4.08], "binding_within_the_cluster_lifted_off_and_frozen_eV": 8.39, "binding_of_that_frozen_cluster_to_the_slab_eV": 16.48, "distance_to_its_periodic_image_ang": 7.9, "atoms_from_its_middle_ang": ["Rh -2.60 -2.52 -0.64", "Rh -0.15 -1.52 0.06", "Rh 2.97 1.04 -0.01", "Rh -0.90 2.35 0.00", "Rh 0.69 0.65 0.59"], "nearest_slab_atoms_ang": ["N -1.41 -0.90 -1.32", "N 2.84 -0.39 -1.38", "N 0.37 2.98 -1.39", "N -3.82 -4.19 -1.36", "Si 2.04 2.62 -1.33", "Si -1.91 0.82 -1.30", "Si 1.68 -1.65 -1.29", "N -1.62 -3.24 -2.74", "Si -4.40 -1.06 -1.44", "Si -3.37 -3.40 -2.86", "N -3.95 -1.81 -2.97", "Si 3.34 0.40 -2.83", "Si -0.57 3.00 -2.83", "Si -0.88 -1.65 -2.84", "N 2.58 1.97 -2.87", "N -1.53 1.54 -2.86", "N 0.84 -1.78 -2.85", "N 5.20 2.92 -1.33", "N -3.71 3.34 -1.35", "N -3.67 0.55 -1.16"]}}, "lone_adatom": {"binding_against_the_free_atom_eV": {"r²SCAN+rVV10": 5.04, "PBEsol": 5.88, "rev-vdW-DF2": 5.33}, "in_r²SCAN+rVV10": {"each_atom's_nearest_in_the_slab_ang": ["N 2.05, N 2.31"], "heights_over_the_clean_slab's_highest_atom_but_H_ang": [0.3], "largest_move_of_a_slab_atom_but_H_ang": 0.36, "bader_charge_e": 0.24, "atoms'_Hirshfeld_moments_muB": [0.9], "moment_of_the_cell_muB": 1.0, "highest_filled_and_lowest_empty_level_on_the_mesh_from_the_vacuum_eV": [-5.86, -4.64]}}, "free_atom's_unpaired_electrons": {"r²SCAN+rVV10": 3.0, "PBEsol": 3.0, "rev-vdW-DF2": 3.0, "HSE06+D3(BJ)": 3.0}, "bulk_metal_cohesive_energy_eV": {"r²SCAN+rVV10": 5.79, "PBEsol": 6.67, "rev-vdW-DF2": 6.11}, "clean_slab_in_r²SCAN+rVV10": {"band_edges_from_the_vacuum_on_a_3x3_mesh_through_Gamma_eV": [-6.19, -3.34]}, "other_runs": "Those of the lone adatom, the clean slab and the other references are in this pair's record of two atoms, and each smaller cluster's in its own.", "notes_on_the_results": {"doubts": ["The program questioned the state or energy of the heaped cluster of 4 in HSE06+D3(BJ) (unconfirmed_state)."]}, "run_times": ["relaxations with a learned potential, and not DFT, 5 runs (128 atoms): 2 to 24 s each on one shared H100.", "search for a cluster's structures on the learned potential PET-MAD-S v1.6.0 (128 atoms): 1,855 s on 8 vCPUs (AMD EPYC).", "search for a cluster's structures on the learned potential PET-OMat-S v1.0.0 (128 atoms): 781 s on 8 vCPUs (AMD EPYC).", "r²SCAN+rVV10 points of a first look at a cluster, in the DFT code, 10 runs (128 atoms): 125 to 433 s each on 8 vCPUs (AMD EPYC, Intel Xeon).", "r²SCAN+rVV10 points of a first look at a cluster (first steps chosen on PET-MAD-S v1.6.0, corrected to them), in the DFT code, 6 runs (128 atoms): 172 to 500 s each on 8 vCPUs (AMD EPYC, Intel Xeon).", "r²SCAN+rVV10 points of a first look at a cluster (first steps chosen on PET-OMat-S v1.0.0, corrected to them), in the DFT code, 7 runs (128 atoms): 163 to 552 s each on 8 vCPUs (AMD EPYC, Intel Xeon).", "r²SCAN+rVV10 points that relax a cluster (first steps chosen on PET-OMat-S v1.0.0, corrected to them), in the DFT code, 4 runs (128 atoms): 109 to 371 s each on 8 vCPUs (AMD EPYC, Intel Xeon).", "r²SCAN+rVV10 points that relax a cluster (first steps chosen on PET-MAD-S v1.6.0, corrected to them), in the DFT code (128 atoms): 563 s on 8 vCPUs (Intel Xeon).", "r²SCAN+rVV10 points that relax a cluster, with the search for lower states (first steps chosen on PET-OMat-S v1.0.0, corrected to them), in the DFT code (128 atoms): 515 s on 16 vCPUs (Intel Xeon).", "r²SCAN+rVV10 points that relax a cluster, with the search for lower states (first steps chosen on PET-MAD-S v1.6.0, corrected to them), in the DFT code (128 atoms): 2,699 s on 16 vCPUs (Intel Xeon).", "PBEsol points that relax a cluster, with the search for lower states (first steps chosen on PET-OMat-S v1.0.0, corrected to them), in the DFT code (128 atoms): 721 s on 16 vCPUs (AMD EPYC).", "rev-vdW-DF2 points that relax a cluster, with the search for lower states (first steps chosen on PET-OMat-S v1.0.0, corrected to them), in the DFT code (128 atoms): 822 s on 16 vCPUs (AMD EPYC).", "r²SCAN+rVV10 single points of a cluster lifted off its slab, with the search for lower states, in the DFT code, 2 runs (5 atoms): 811 to 1,644 s each on 8 vCPUs (AMD EPYC).", "PBEsol points that relax a cluster, with the search for lower states (first steps chosen on PET-MAD-S v1.6.0, corrected to them), in the DFT code (128 atoms): 264 s on 16 vCPUs (AMD EPYC).", "rev-vdW-DF2 points that relax a cluster, with the search for lower states (first steps chosen on PET-MAD-S v1.6.0, corrected to them), in the DFT code (128 atoms): 261 s on 16 vCPUs (AMD EPYC)."]}